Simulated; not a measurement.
{"property": "how strain changes a point defect's energies", "host": "4H-SiC", "formula": "SiC", "defect": "Nb on a site of Si", "symbol": "Nb_Si", "method": "Plane-wave PAW DFT, in a supercell of 400 sites with one k-point at Γ, Gaussian smearing of 0.01 eV and no symmetry, at 0 K and without vibrations, dispersion or spin–orbit coupling. Each charge starts from its own lowest site, structure and spin, which a search of many sites, rebonded shapes and random moves had found in r²SCAN and HSE06, without strain. HSE06 relaxed the atoms to 0.005 eV/Å without strain, and to 0.01 at each strain of the series. DD-r²SCAN and r²SCAN each moved the atoms again, without strain. Each method has its own lattice and elastic constants, and its cutoff's middle is 390 eV in HSE06, 450 eV in DD-r²SCAN and 450 eV in r²SCAN. DD-r²SCAN is a dielectric-dependent global hybrid on r²SCAN, whose 15.1% of exact exchange is the inverse of r²SCAN's optical permittivity. G₀W₀ gives only the slope of the host's gap, on r²SCAN's orbitals and lattice and among 6×6×2 k-points. Each relaxed cell was searched for lower electronic states, with an open shell's net spin held. A strained one starts from the unstrained structure and magnetic order, so another form may come lower under strain. Dipoles come from the stress less the perfect supercell's, averaged over the defect's own symmetry. Charged formation energies have Kumagai and Oba's correction, with r²SCAN's static permittivity and its slope in the strain. Their dipoles take the band edge's own slope, in place of the program's estimated offset.", "known_error": "Against measurements, and as a share of their mean size, HSE06 missed the volumes of 12 dopants in Si, Ge, GaAs and diamond by 20% on average, the pressure shifts of 16 levels in Si, Ge, GaAs and InP by 19%, and the traceless dipoles of 6 defects in Si and diamond by 26%, with every clear sign right. Most of those levels' shifts are largely the band's own. No other host was checked, and so no oxide or nitride.", "definitions": "Strain and stress are positive in tension. The conventional cell's a lies along x and its b in the plane of x and y, and tensors are listed as xx, yy, zz, yz, xz and xy. The elastic dipole is minus the formation energy's slope in the strain, with the atoms' chemical potentials fixed. The relaxation volume is that energy's slope in the pressure, where 1 Å³ is 6.24 meV/GPa. It's the crystal's change of volume at a fixed number of sites. An atom's listed neighbours are only its nearest, and may leave out bonds that are over about a tenth longer. A charged defect's values depend on where its electrons go, and have the Fermi level tied to the valence band's top unless they name the conduction band. Where a strain splits either edge, dipoles and slopes take its mean, while the series takes the highest valence state and the lowest conduction one. Under biaxial strain the crystal is a film on the named plane with a free face, and under uniaxial stress a bar along the named direction with free sides, both by linear elasticity. Slopes are for the printed orientation under each equivalent plane or direction. The series takes at each sign the one that lowers the energy most, as if the defect could turn. Each charge is oriented and turned by itself, so the difference of two charges' printed slopes needn't be a level's. The values hold only for the printed form and its copies under the host's symmetry. Any form on an unlike site or along an unlike bond (basal instead of along c, or the reverse) wasn't strained, though it can lie close in energy and have slopes of the other sign.", "notes": [], "host_crystal": {"space_group": "P6_3mc", "a_b_c_Å": {"HSE06": [3.073, 3.073, 10.056], "DD-r²SCAN": [3.069, 3.069, 10.048], "r²SCAN": [3.078, 3.078, 10.077]}, "volume_per_atom_Å3": {"HSE06": 10.28, "DD-r²SCAN": 10.25, "r²SCAN": 10.33}, "bulk_modulus_GPa": {"HSE06": 233, "DD-r²SCAN": 235, "r²SCAN": 227}, "elastic_constants_in_HSE06_GPa": {"C11": 528, "C12": 115, "C13": 58, "C33": 577, "C44": 171, "C66": 207}, "band_gap_eV": {"HSE06": 3.15, "DD-r²SCAN": 3.51, "r²SCAN": 2.61}, "gap_under_pressure_meV_per_GPa": {"HSE06": 2.4, "DD-r²SCAN": 3.0, "r²SCAN": 2.2, "G₀W₀": 4.4}, "dipole_to_add_per_unit_charge_for_the_conduction_band_in_HSE06_eV": [-2.6, -2.6, 6.7, 0.0, 0.0, 0.0]}, "states": [{"charge": 1, "net_spin_μB": 0, "structure_in_HSE06": {"point_group_within_0.1_Å": "3m", "in_words": "One Nb has 4 C at 2.01 to 2.04 Å, and lies on a site of Si, which in the perfect crystal has 4 neighbours at a mean 1.88 Å.", "nearest_atoms_Å": ["Nb 0.00 0.00 0.00", "C 1.67 0.96 -0.59", "C 0.00 -1.92 -0.59", "C -1.67 0.96 -0.59", "C 0.00 0.00 2.04"]}, "Bader_charges_and_volumes_in_HSE06": "Nb +2.05 e and 11.2 Å³; the perfect host's C -2.87 e and 16.3 Å³; the perfect host's Si +2.87 e and 4.3 Å³", "elastic_dipole_eV": {"HSE06": [13.4, 13.4, 3.5, 0.0, 0.0, 0.0], "DD-r²SCAN": [13.8, 13.8, 3.8, 0.0, 0.0, 0.0], "r²SCAN": [13.6, 13.6, 3.8, 0.0, 0.0, 0.0]}, "relaxation_volume_Å3": {"HSE06": 6.9, "DD-r²SCAN": 7.1, "r²SCAN": 7.3}, "relaxation_volume_with_the_Fermi_level_at_the_conduction_band_Å3": {"HSE06": 7.3, "DD-r²SCAN": 7.6, "r²SCAN": 7.6}, "slopes_of_the_formation_energy": {"meV_per_%_of_biaxial_strain": {"(0 0 1)": {"HSE06": -261, "DD-r²SCAN": -269, "r²SCAN": -266}}, "meV_per_%_of_strain_under_uniaxial_stress": {"[1 0 0], [1 1 0], [0 1 0]": {"HSE06": -103, "DD-r²SCAN": -107, "r²SCAN": -106}}}}, {"charge": 0, "net_spin_μB": 1, "structure_in_HSE06": {"point_group_within_0.04_Å": "m", "in_words": "One Nb has 4 C at 2.02 to 2.12 Å, and lies 0.16 Å from a site of Si, which in the perfect crystal has 4 neighbours at a mean 1.88 Å. The largest moments, in μB, are 0.67 on Nb.", "nearest_atoms_Å": ["Nb 0.00 0.00 0.00", "C -1.70 0.98 -0.51", "C 0.05 -1.99 -0.53", "C 1.75 0.94 -0.53", "C 0.02 -0.01 2.12"]}, "Bader_charges_and_volumes_in_HSE06": "Nb +1.83 e and 12.1 Å³", "elastic_dipole_eV": {"HSE06": [15.7, 13.9, 7.0, 0.7, -1.2, -1.6], "DD-r²SCAN": [16.2, 14.4, 7.5, 0.7, -1.2, -1.5], "r²SCAN": [15.6, 13.8, 7.2, 0.7, -1.2, -1.5]}, "relaxation_volume_Å3": {"HSE06": 8.4, "DD-r²SCAN": 8.6, "r²SCAN": 8.6}, "slopes_of_the_formation_energy": {"meV_per_%_of_biaxial_strain": {"(0 0 1)": {"HSE06": -282, "DD-r²SCAN": -292, "r²SCAN": -282}}, "meV_per_%_of_strain_under_uniaxial_stress": {"[1 0 0], [0 1 0]": {"HSE06": -122, "DD-r²SCAN": -127, "r²SCAN": -124}, "[1 1 0]": {"HSE06": -90, "DD-r²SCAN": -95, "r²SCAN": -91}}}}, {"charge": -1, "net_spin_μB": 2, "structure_in_HSE06": {"point_group_within_0.04_Å": "3m", "in_words": "One Nb has 4 C at 2.08 to 2.22 Å and 3 Si at 2.90 Å, and lies 0.28 Å from a site of Si, which in the perfect crystal has 4 neighbours at a mean 1.88 Å. The largest moments, in μB, are 1.21 on Nb.", "nearest_atoms_Å": ["Nb 0.00 0.00 0.00", "C 1.77 -1.02 -0.41", "C -1.77 -1.02 -0.41", "C 0.00 2.04 -0.41", "C 0.00 0.00 2.22", "Si 1.59 -0.92 -2.23", "Si -1.59 -0.92 -2.23", "Si 0.00 1.84 -2.23"]}, "Bader_charges_and_volumes_in_HSE06": "Nb +1.61 e and 12.9 Å³", "elastic_dipole_eV": {"HSE06": [16.2, 16.2, 9.4, 0.0, 0.0, 0.0], "DD-r²SCAN": [16.9, 16.9, 10.4, 0.0, 0.0, 0.0], "r²SCAN": [16.0, 16.0, 9.7, 0.0, 0.0, 0.0]}, "relaxation_volume_Å3": {"HSE06": 9.6, "DD-r²SCAN": 10.0, "r²SCAN": 9.8}, "relaxation_volume_with_the_Fermi_level_at_the_conduction_band_Å3": {"HSE06": 9.2, "DD-r²SCAN": 9.5, "r²SCAN": 9.4}, "slopes_of_the_formation_energy": {"meV_per_%_of_biaxial_strain": {"(0 0 1)": {"HSE06": -304, "DD-r²SCAN": -319, "r²SCAN": -302}}, "meV_per_%_of_strain_under_uniaxial_stress": {"[1 0 0], [1 1 0], [0 1 0]": {"HSE06": -120, "DD-r²SCAN": -127, "r²SCAN": -121}}}}], "levels": [{"transition": "(+1/0)", "above_the_valence_band_eV": {"HSE06": 2.09, "DD-r²SCAN": 2.22, "r²SCAN": 1.76}, "growth_of_its_distance_from_the_valence_band_meV_per_GPa": {"HSE06": 9, "DD-r²SCAN": 9, "r²SCAN": 8}, "growth_of_its_distance_from_the_conduction_band_meV_per_GPa": {"HSE06": -7, "DD-r²SCAN": -6, "r²SCAN": -6}}, {"transition": "(0/-1)", "above_the_valence_band_eV": {"HSE06": 2.8, "DD-r²SCAN": 2.94, "r²SCAN": 2.39}, "growth_of_its_distance_from_the_valence_band_meV_per_GPa": {"HSE06": 7, "DD-r²SCAN": 9, "r²SCAN": 7}, "growth_of_its_distance_from_the_conduction_band_meV_per_GPa": {"HSE06": -5, "DD-r²SCAN": -6, "r²SCAN": -5}}], "agreement_of_the_methods": "Each of the defect's volumes and slopes has 3 methods. Of the 16 that aren't close to zero, they agree on every sign, and their range is a median 5% of the largest size. They agree on the order of the charges' volumes.", "series_in_HSE06": {"hydrostatic_pressure": {"volume_change_%": [-1.5, 0.0, 1.5], "pressure_GPa": [3.6, 0.0, -3.38], "band_gap_eV": [3.154, 3.146, 3.137], "charge_+1": {"change_in_formation_energy_meV": [154, 0, -149], "the_same_at_the_conduction_band_meV": [162, 0, -158], "mean_distance_from_Nb_to_its_4_nearest_C_Å": [2.01, 2.018, 2.025]}, "charge_0": {"change_in_formation_energy_meV": [185, 0, -180], "mean_distance_from_Nb_to_its_4_nearest_C_Å": [2.058, 2.066, 2.074]}, "charge_-1": {"change_in_formation_energy_meV": [210, 0, -206], "mean_distance_from_Nb_to_its_4_nearest_C_Å": [2.109, 2.117, 2.126]}, "(+1/0)_above_the_valence_band_eV": [2.118, 2.087, 2.055], "(0/-1)_above_the_valence_band_eV": [2.83, 2.805, 2.778]}, "biaxial_strain_on_(0 0 1)": {"strain_%": [-2.0, -1.0, 0.0, 1.0, 2.0], "stress_GPa": [-13.71, -6.58, 0.0, 6.06, 11.62], "volume_change_per_unit_strain": 1.8, "band_gap_eV": [2.986, 3.073, 3.146, 3.145, 3.042], "rise_of_the_valence_top_beyond_its_mean_slope_meV": [14, 3, 0, 62, 158], "charge_+1": {"change_in_formation_energy_meV": [525, 263, 0, -202, -372], "the_same_at_the_conduction_band_meV": [365, 190, 0, -203, -476], "mean_distance_from_Nb_to_its_4_nearest_C_Å": [1.998, 2.008, 2.018, 2.028, 2.038]}, "charge_0": {"change_in_formation_energy_meV": [557, 281, 0, -282, -562], "mean_distance_from_Nb_to_its_4_nearest_C_Å": [2.042, 2.054, 2.066, 2.078, 2.09]}, "charge_-1": {"change_in_formation_energy_meV": [598, 302, 0, -365, -758], "mean_distance_from_Nb_to_its_4_nearest_C_Å": [2.091, 2.104, 2.117, 2.13, 2.142]}, "(+1/0)_above_the_valence_band_eV": [2.119, 2.105, 2.087, 2.006, 1.896], "(0/-1)_above_the_valence_band_eV": [2.846, 2.826, 2.805, 2.722, 2.609]}, "uniaxial_stress_along_[1 0 0]_unless_another_is_named": {"strain_%": [-1.0, 0.0, 1.0], "stress_GPa": [-5.12, 0.0, 4.87], "volume_change_per_unit_strain": 0.71, "band_gap_eV": [3.04, 3.146, 3.068], "rise_of_the_valence_top_beyond_its_mean_slope_meV": [55, 0, 50], "charge_+1": {"change_in_formation_energy_meV": [154, 0, -58], "the_same_at_the_conduction_band_meV": [48, 0, -136], "mean_distance_from_Nb_to_its_4_nearest_C_Å": [2.014, 2.018, 2.022]}, "charge_0": {"direction": ["[1 1 0]", null, "[1 0 0]"], "change_in_formation_energy_meV": [85, 0, -133], "mean_distance_from_Nb_to_its_4_nearest_C_Å": [2.061, 2.066, 2.071]}, "charge_-1": {"change_in_formation_energy_meV": [62, 0, -173], "mean_distance_from_Nb_to_its_4_nearest_C_Å": [2.112, 2.117, 2.122]}, "(+1/0)_above_the_valence_band_eV": [2.017, 2.087, 2.012], "(0/-1)_above_the_valence_band_eV": [2.782, 2.805, 2.764]}}, "run_times": ["HSE06 relaxation and search for lower states of the perfect supercell, in the DFT code (400 atoms): 36 s on one H200.", "HSE06 relaxation and search for lower states, in the DFT code, 3 runs (400 atoms): 32 to 70 s each on one H200.", "HSE06 relaxations and searches for lower states under strain of the perfect supercell, in the DFT code, 3 runs (400 atoms): 63 to 113 s each on one H200.", "HSE06 relaxations and searches for lower states under strain, in the DFT code, 3 runs (400 atoms): 12,288 to 16,880 s each on 16 vCPUs (AMD EPYC, Intel Xeon).", "HSE06 relaxations and searches for lower states under strain of the perfect supercell, in the DFT code (400 atoms): 61 s on one H100.", "DD-r²SCAN relaxation and search for lower states of the perfect supercell, in the DFT code (400 atoms): 45 s on one H100.", "DD-r²SCAN relaxation and search for lower states, in the DFT code, 3 runs (400 atoms): 49 to 90 s each on one H100.", "r²SCAN relaxation and search for lower states of the perfect supercell, in the DFT code (400 atoms): 122 s on 16 vCPUs (AMD EPYC).", "r²SCAN relaxation and search for lower states, in the DFT code, 3 runs (400 atoms): 183 to 491 s each on 16 vCPUs (AMD EPYC 9755, Intel Xeon)."]}